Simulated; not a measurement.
{"material": "amorphous Ge₃₉Te₆₁", "family": "chalcogenide glasses", "design": {"Ge": 39, "As": 0, "Sb": 0, "Si": 0, "Ga": 0, "chalcogens": {"Te": 100}}, "nominal_atomic_percent": {"Ge": 39, "Te": 61.0}, "method": "One small cell of this glass, which a learned potential quenched from the melt. r²SCAN-D3 in the DFT code relaxed the atoms without spin, in a cell whose volume the potential had set, and HSE06 was run on the result. A gap lies between a cell's highest filled and lowest empty levels at Γ. The gap without tail states leaves about four orbitals per hundred atoms out of each band. The formation energy is from the elements' crystals, with no correction. The quench is many orders of magnitude faster than any real melt's, and the glass has no hydrogen or pores, so a deposited film may be denser or lighter. This composition may crystallise or unmix when it is really melted. In tests r²SCAN-D3 lowered the potential's resting cells by 20 to 75 meV/atom, so the potential's structures are approximate.", "check_against_measurements": "None of these values has been checked against measurements.", "atoms_in_the_cell": {"Ge": 31, "Te": 49}, "shows_crystalline_order": false, "formation_energy_ev_per_atom": 0.051, "r2scan_gap_ev": 0.563, "r2scan_gap_without_tail_states_ev": 0.922, "hse06_gap_ev": 0.822, "hse06_gap_without_tail_states_ev": 1.216, "relaxation": {"converged": true, "steps": 15, "energy_change_ev": -2.198, "largest_force_left_ev_per_angstrom": 0.033}, "structure_from_the_learned_potential": {"cubic_cell_side_angstrom": 13.757, "positions_angstrom": {"Ge": [[1.874, 10.298, 10.903], [4.566, 2.664, 2.943], [7.377, 0.899, 5.161], [11.987, 9.039, 4.392], [1.84, 4.217, 12.973], [12.793, 10.751, 8.381], [12.741, 3.456, 0.449], [5.748, 7.493, 13.732], [1.372, 2.968, 5.835], [12.735, 7.612, 12.61], [12.331, 1.83, 3.81], [4.079, 8.33, 5.835], [11.762, 4.595, 10.085], [4.518, 4.838, 7.138], [11.165, 0.976, 7.604], [8.941, 6.204, 7.61], [4.013, 1.138, 7.498], [10.885, 13.097, 11.085], [8.267, 4.054, 10.503], [7.278, 8.758, 3.667], [11.478, 12.689, 1.763], [4.073, 12.072, 4.379], [5.411, 3.548, 12.943], [9.125, 7.555, 11.095], [0.515, 5.979, 2.974], [6.514, 12.359, 4.725], [4.547, 5.31, 3.295], [0.497, 10.376, 1.672], [1.447, 0.062, 2.102], [7.919, 10.727, 12.367], [0.693, 0.81, 9.684]], "Te": [[6.865, 2.067, 11.394], [0.733, 2.956, 2.562], [2.947, 10.742, 6.276], [3.359, 0.887, 4.794], [12.285, 10.878, 10.979], [11.0, 10.353, 6.489], [9.569, 3.555, 8.245], [0.364, 5.782, 11.168], [8.915, 6.77, 3.028], [12.483, 3.43, 5.966], [3.839, 7.19, 8.316], [10.094, 4.806, 12.228], [11.414, 9.871, 1.863], [6.881, 8.694, 6.328], [5.382, 11.256, 12.64], [13.615, 12.912, 0.073], [6.46, 5.495, 5.363], [3.21, 11.629, 1.974], [7.021, 6.286, 9.842], [8.007, 11.178, 2.957], [0.883, 8.876, 8.624], [6.484, 2.046, 7.372], [9.377, 13.203, 9.003], [1.338, 8.885, 13.273], [2.507, 5.366, 5.257], [8.496, 9.992, 9.966], [13.404, 6.564, 7.137], [6.729, 5.087, 0.842], [2.146, 2.857, 8.538], [13.303, 13.032, 3.958], [4.242, 12.895, 9.178], [4.488, 9.45, 10.742], [2.399, 13.268, 11.277], [11.134, 7.176, 9.059], [4.93, 8.28, 2.56], [10.686, 2.34, 1.817], [3.853, 1.875, 0.488], [2.511, 6.018, 1.178], [9.949, 0.338, 5.25], [7.156, 2.203, 2.943], [12.363, 1.586, 11.116], [3.959, 5.106, 11.491], [8.324, 8.545, 0.044], [0.034, 13.114, 7.571], [6.94, 11.385, 7.089], [0.843, 8.649, 3.978], [10.905, 6.652, 4.974], [9.283, 12.846, 13.189], [12.194, 6.08, 1.122]]}}, "structure_relaxed_by_dft": {"cubic_cell_side_angstrom": 13.757, "positions_angstrom": {"Ge": [[1.727, 10.368, 11.003], [4.557, 2.606, 2.863], [7.286, 0.838, 5.047], [12.04, 8.968, 4.333], [1.907, 4.233, 12.992], [12.883, 10.772, 8.018], [12.622, 3.523, 0.274], [5.651, 7.594, 13.677], [1.338, 2.616, 5.974], [12.821, 7.834, 12.747], [12.522, 2.079, 3.78], [3.831, 8.162, 5.751], [12.103, 4.792, 10.184], [4.48, 4.96, 7.615], [10.902, 1.059, 7.729], [8.741, 6.181, 7.722], [4.044, 0.632, 7.375], [10.876, 13.073, 10.855], [8.502, 3.848, 10.627], [7.278, 8.699, 3.7], [11.196, 12.793, 1.938], [4.146, 11.94, 4.0], [5.47, 3.635, 12.851], [9.168, 7.703, 11.136], [0.467, 5.842, 2.956], [6.496, 12.278, 4.681], [4.396, 5.179, 3.305], [0.414, 10.637, 1.781], [1.127, 0.156, 2.152], [7.995, 10.794, 12.269], [0.766, 0.479, 9.706]], "Te": [[6.95, 1.967, 11.482], [0.934, 2.886, 2.498], [2.67, 10.714, 5.735], [3.387, 0.695, 4.63], [12.168, 10.803, 10.56], [11.04, 10.572, 6.184], [9.534, 3.566, 8.27], [0.514, 6.087, 11.331], [8.896, 6.805, 2.919], [12.493, 3.392, 6.052], [3.885, 7.519, 8.411], [10.338, 4.645, 12.327], [11.44, 9.901, 1.909], [6.576, 8.405, 6.279], [5.587, 11.639, 12.821], [13.325, 12.905, 0.208], [6.618, 5.42, 5.975], [3.182, 12.237, 1.588], [7.202, 6.137, 10.129], [8.391, 11.041, 3.379], [1.004, 8.898, 8.14], [6.376, 1.883, 7.278], [8.977, 13.511, 9.195], [1.383, 9.148, 13.49], [2.647, 5.002, 5.527], [8.393, 9.966, 9.859], [13.21, 6.785, 7.235], [6.717, 5.21, 0.77], [2.299, 2.449, 8.638], [13.146, 13.228, 4.086], [4.205, 12.118, 8.98], [4.599, 9.826, 10.95], [2.492, 13.008, 11.321], [11.338, 7.289, 9.389], [5.007, 8.529, 2.483], [10.743, 2.468, 1.958], [3.977, 1.859, 0.33], [2.633, 5.981, 1.332], [9.82, 0.413, 5.294], [7.138, 2.163, 2.859], [12.397, 1.499, 10.897], [3.89, 5.092, 11.425], [8.315, 8.571, 13.638], [0.18, 13.127, 7.454], [6.57, 11.446, 7.127], [0.841, 8.395, 3.938], [10.784, 6.731, 4.9], [9.573, 12.786, 13.123], [12.26, 6.17, 1.147]]}}, "run_times": ["a learned potential's quench at 0.5 K/ps in LAMMPS, 4 melts to a run, 4 runs (400 atoms): 4,100 to 7,292 s each on 4 vCPUs (AMD EPYC, Intel Xeon).", "a learned potential's quench of 6 small cells in LAMMPS (80 atoms): 194 s on 4 vCPUs (AMD EPYC).", "r²SCAN-D3 relaxation, 6 runs (79 to 80 atoms): 192 to 386 s each on 16 vCPUs (AMD EPYC).", "r²SCAN-D3 single point, 6 runs (79 to 80 atoms): 9 to 18 s each on 16 vCPUs (AMD EPYC, Intel Xeon).", "HSE06 single point, 6 runs (79 to 80 atoms): 26 to 116 s each on 16 vCPUs (AMD EPYC)."]}